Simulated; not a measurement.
{"material": "P6₃/mmc Er(0001) on P4₂/m La₂Pd₂O₅(110)", "family": "metals on semiconductors and insulators", "design": {"substrate": "La2Pd2O5", "film": "Er", "fit": 1}, "method": "Our DFT code. r²SCAN+rVV10 with PAW at 480 eV and a dipole correction, on two stoichiometric slabs that meet at one interface, in vacuum. A metal's slab is about 12 Å thick, and another's about 18 to 22 Å, or less in the densest crystals. The learned potential PET-MAD, with D3, thins the strained film, relaxes each slab's far face, and searches the placings of a few stored endings. It moves a magnetic metal, and some other magnets, only as a whole, and those thin as a usual metal does. For up to three pairs of endings, DFT then relaxes up to 6 Å on each side of the interface, with the rest of the film rigid, and the same atoms of each slab alone. The values are those of the pair with the highest work of separation less the cost of its two cuts, which is the potential's less what the bare slabs gain in DFT. Band edges are the unstrained bulk crystals' in HSE06, plus spin–orbit shifts from r²SCAN in VASP where an element is as heavy as Cu (in a magnet, only with Se, Br, Te or I). They are lined up by the atoms' potentials in each slab's middle, and followed to the interface along any field there. Where a metal's carriers enter r²SCAN's own bands, they are read just behind the relaxed atoms. The crystals were relaxed once beforehand in VASP's r²SCAN+rVV10, and PET-MAD ranked their faces.", "check_against_measurements": {"summary": "The barriers were compared with published measurements on 249 pairs, whatever face was measured and with a pair's two barriers related by its measured gap, and were 0.45 eV off for electrons and 0.53 for holes (root mean square), with the largest misses on wide gaps. Their differences between two substrates under one metal beat predicting none, though for electrons only narrowly without the gaps of over 5 eV, but those between two metals on one substrate didn't: they were 0.44 eV off against 0.38, though 70% of those measured at 0.2 eV or more had the right sign. The works were compared with those of 62 pairs, mostly from liquid drops on ceramics or glass and then raised by 28% (the median by which the solid metals' calculated surface energies exceed their liquids' measured surface tensions), and were 0.76 J/m² too high on average, most of all on nitrides, SiC and diamond, and their differences were worse than predicting none (1.04 against 0.54 J/m²). The dipole is unchecked. Where two metals' barriers were calculated to differ by 0.65 eV or more, the measured difference was typically a third of that, so a ranking of metals is the calculation's, and may not hold in real contacts. The 25 electron barriers that were calculated at 0.6 eV or less, with 1.5 eV or more for holes, were 0.5 eV too low on average. About a fifth of the library was added after this comparison: most of its magnets, ordered alloys and semimetals, every crystal of over 24 atoms, and those with Pr, Nd or a noble gas. Eleven electron barriers with those metals, seven of them Cr's, were then 0.77 eV off, or 0.43 without Cr on BN, which was 2.2 eV too low. Three more were stopped unfinished.", "properties": {"electron barrier": {"bar": "missed, with an error in a change of substrate of 0.63 eV, against a bar of 0.40 and 1.31 for predicting no change", "least_change_taken_as_resolved": "0.65 eV"}, "hole barrier": {"bar": "missed, with an error in a change of substrate of 0.80 eV, against a bar of 0.40 and 1.71 for predicting no change", "least_change_taken_as_resolved": "0.8 eV"}}, "failed": {"a barrier's change between two metals on one substrate": "an error of 0.44 eV, against a bar of 0.40 and 0.38 for predicting no change", "work of separation": "an error in a change of 1.04 J/m², against a bar of 0.45 and 0.54 for predicting no change"}}, "known_limit": "Against measurements of liquid metals on crystals with a gap, this method's works of separation did worse than predicting no change. They are those of ideal, clean faces, and can be many times the measured ones, above all on diamond, SiC and nitrides. Where our DFT code holds a lanthanide's 4f shell in the core, it uses pslibrary's PAW files with an added f projector. That projector was set by agreement with VASP, so a repeat in VASP isn't wholly independent.", "no_result": "In the learned potential PET-MAD the two crystals' atoms mix at once, so the search found no abrupt interface.", "run_times": ["r²SCAN+rVV10 potentials and edges of a bulk crystal in our DFT code (18 atoms): 8 s on 16 vCPUs (AMD EPYC).", "HSE06 band edges of a bulk crystal in our DFT code (18 atoms): 20 s on 16 vCPUs (Intel Xeon)."]}